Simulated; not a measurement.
{"series": "Adsorption of Mo(NMe2)4 on metals with adsorbed O", "what_changes": "the metal, with its usual cover of O", "about": "These values are gathered from the members' own records, and the series may have further members that aren't given here. A pair of members is compared in the methods that have both. The methods disagree on it if two put it in opposite orders, each by more than any stated margin, and it's otherwise too close to tell if one is within that margin. Signs are counted likewise. A percentage is null where the mean size is within the margin. Agreement between methods doesn't show that they're right.", "quantities": [{"quantity": "adsorption energy, in eV", "methods_and_checks": ["Plane-wave PAW DFT, with one adsorbate in a periodic slab's cell. A learned potential proposed the poses, r²SCAN+rVV10 relaxed the best, and the other functionals took its lowest structure, which they relaxed again on metals and left as it was elsewhere, so another form may be lower in them. Each value is for the lowest structure found in which the adsorbate stays whole, counted from the clean slab and the free adsorbate, and is negative for binding. A member that reacted in every start, or in effect in its lowest structure, is missing. Reactions weren't searched for and no barrier was calculated, so a member with no remark on a lower product may be only metastable too. Members can also differ in their cell, as each one's coverage shows, and unlike surfaces in their slab's thickness and in how fully they're ended."], "members": [{"member": "Mo(110), with half a layer of O in threefold hollows (2×1)", "note": "0.9 per nm²; Mo bonded to the surface's O at 2.14 Å; its class is unchecked against measurements", "r²SCAN+rVV10": -2.79, "rev-vdW-DF2": -2.26, "vdW-DF2": -1.73}, {"member": "Ru(0001), with a quarter layer of O in hcp hollows (2×2)", "note": "1.0 per nm²; Mo bonded to the surface's Ru at 2.48 Å, with 1 Mo–N bond much stretched; its class is unchecked against measurements; its own record has a doubt", "r²SCAN+rVV10": -3.4, "rev-vdW-DF2": -2.96, "vdW-DF2": -1.84}, {"member": "W(110), with half a layer of O in threefold hollows (2×1)", "note": "0.9 per nm²; Mo bonded to the surface's O at 2.13 Å; its class is unchecked against measurements", "r²SCAN+rVV10": -2.5, "rev-vdW-DF2": -2.02, "vdW-DF2": -1.39}], "agreement": {"margin": 0.05, "all methods": {"on_each_member's_sign": {"agree": 3, "disagree": 0}, "on_each_pair's_order": {"agree": 3, "disagree": 0}}, "rev-vdW-DF2 against r²SCAN+rVV10": {"on_each_member's_sign": {"agree": 3, "disagree": 0}, "on_each_pair's_order": {"agree": 3, "disagree": 0}, "mean_difference": 0.483, "mean_absolute_difference_as_percent_of_the_mean_size": 16.7, "mean_absolute_difference_in_changes_between_members_as_percent_of_their_mean_size": 10.0}, "vdW-DF2 against r²SCAN+rVV10": {"on_each_member's_sign": {"agree": 3, "disagree": 0}, "on_each_pair's_order": {"agree": 3, "disagree": 0}, "mean_difference": 1.24, "mean_absolute_difference_as_percent_of_the_mean_size": 42.9, "mean_absolute_difference_in_changes_between_members_as_percent_of_their_mean_size": 55.6}}}]}